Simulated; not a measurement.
{"formula": "Eu(NH3)(BH4)2", "space_group": "Pnma", "property": "effective masses", "method": {"name": "r²SCAN without spin–orbit coupling or phonons, as the bare bands' conductivity masses, averaged over each edge's carriers at 300 K", "program": "The DFT code and BoltzTraP2 26.3.1", "known_error": "We have no test on magnets or on bands as narrow as its holes', whose masses depend strongly on the functional, and whose real carriers often hop as small polarons."}, "notes": ["A carrier's mass is the harmonic mean over directions.", "The distance to the next band is the least at one k-point, among the states within 0.1 eV of the edge.", "A density-of-states mass is that of one band with both spins which would hold as many carriers.", "Spin–orbit coupling on its heavy atoms can change the masses markedly.", "The moments are held in their order, which a real crystal may have lost at 300 K. Another order, even of nearly the same energy, can halve or double a heavy mass.", "Values are capped at 50 mₑ. A heavier mass is only rough, and the interpolation's noise can make it far too light.", "r²SCAN puts europium's filled 4f states too high, so the holes here may be theirs where a real crystal's aren't.", "Coordinates of k are in the reciprocal axes of the conventional cell.", "The remaining notes are on the crystal's structure and ground state.", "r²SCAN can make the volume of a compound of divalent Eu 5% too small.", "r²SCAN puts europium's filled 4f states too high, so the real gap may be much wider than r²SCAN's.", "r²SCAN can choose the wrong magnetic order, or give one to a crystal that really has none."], "caution": "Some of these results are doubtful; see the notes after them.", "values": {"electron_mass_mₑ": 1.6, "electron_masses_by_direction_mₑ": {"along a": 1.2, "along c": 1.8, "along b": 2.1}, "electron_density_of_states_mass_mₑ": 1.5, "effective_density_of_conduction_states_at_300_K_per_cm3": 4.7e+19, "conduction_bottom_at": "near k = (0, 0.18, 0)", "distance_to_the_next_conduction_band_of_its_spin_eV": 0.15, "distance_to_the_conduction_bottom_of_the_other_spin_eV": 0.47, "hole_mass_mₑ": "over 50", "hole_masses_by_direction_mₑ": {"along b": "over 50", "along c": "over 50", "along a": "over 50"}, "hole_density_of_states_mass_mₑ": 35, "effective_density_of_valence_states_at_300_K_per_cm3": 5.2e+21, "valence_top_at": "Γ", "distance_to_the_next_valence_band_of_its_spin_eV": 0.0, "distance_to_the_valence_top_of_the_other_spin_eV": "over 3"}, "structure": {"cell": {"a": 12.625, "b": 4.941, "c": 8.334}, "sites": [["N", "4c", 0.1224, 0.25, 0.0729], ["H", "4c", 0.0414, 0.25, 0.5211], ["H", "4c", 0.0946, 0.25, 0.9586], ["H", "4c", 0.2471, 0.25, 0.561], ["H", "4c", 0.3613, 0.25, 0.3971], ["H", "4c", 0.4201, 0.25, 0.8206], ["H", "8d", 0.05, 0.0503, 0.7317], ["H", "8d", 0.0907, 0.0858, 0.1283], ["H", "8d", 0.2272, 0.0502, 0.352], ["Eu", "4c", 0.3295, 0.25, 0.085], ["B", "4c", 0.0162, 0.25, 0.6626], ["B", "4c", 0.266, 0.25, 0.4168]], "relaxed_in": "r²SCAN", "starting_structure": "a guess, made by putting other elements into another crystal's structure, and relaxing or resizing it with learned potentials"}, "ground_state": {"method": "r²SCAN", "program": "dft", "energy_above_hull_meV_per_atom": 0, "magnetic_order": "ferromagnetic"}, "notes_on_the_results": {"notes": ["The valence band comes within 0.02 eV of its top at a point near k = (0, 0.18, 0) too.", "Holes, whose edge lies at Γ: 180 mₑ along b, 780 along c and 1100 along a, with a harmonic mean of 390. Their band comes within 0.02 eV of that edge at a point near k = (0, 0.18, 0), where the gap counts as direct. Their density-of-states mass, that of one band with both spins which would hold as many carriers as all their valleys do, is 35.1 mₑ. Two bands of one spin meet at the edge, to within 5 meV. The other spin's edge lies about 4.29 eV lower.", "The gap of these bands, 1.58 eV, is well under HSE06's, 3.71, so their edges may be other states than the real ones, or have other shapes.", "The remaining notes are on the crystal's structure and ground state.", "The crystal's relaxation began in space group P2_12_12_1 with 60 atoms in the primitive cell, and ended within 0.03 Å of the higher symmetry of space group Pnma."]}, "run_times": {"this_property": ["r²SCAN single point with band energies, 7 runs (60 atoms, 96 k-points, spin-polarised): from 47 s (bands at 30 k-points) to 7.2 min (bands at 320 k-points) on 16 vCPUs, summing to 22 min.", "BoltzTraP2, band interpolation and Boltzmann transport (60 atoms, 33 bands, 535 irreducible k-points): 26 s on 4 vCPUs (AMD EPYC).", "Together these used 5.8 vCPU-hours."]}}